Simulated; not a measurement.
{"formula": "Ba2CeAg2Se5", "space_group": "C2/m", "property": "Bader charges", "method": {"name": "r²SCAN+rVV10, with Bader's analysis of the density", "program": "our DFT code", "known_error": "In our tests on over 100 crystals, our DFT code's and VASP's mean charges of an element differed by 0.01 e in the median, and by about 0.3 e at most, in perchlorates, where our DFT code's match a calculation with all the electrons."}, "notes": ["Sites are numbered by element in the order of the structure's list, and are given only where an element's atoms differ by 0.05 e or more.", "A Bader charge is not an oxidation state: in a salt it's usually smaller, and in an alloy it also counts how the atoms share the space.", "Our own script averages the atoms' charges, and gives any maximum of the density on a bond between two like atoms of a non-metal or metalloid to those atoms.", "The remaining notes are on the crystal's structure and ground state.", "r²SCAN leaves the 4f electron of trivalent Ce at the Fermi level, which can make an insulator a metal. A partly filled 4f shell has several states in r²SCAN, and a calculation can end in one that is up to 0.1 eV per atom above the lowest.", "r²SCAN+rVV10 puts Cu's and Ag's filled d levels too high, so such a compound's gap is typically 0.6 to 1.1 eV too narrow, and can close."], "caution": "The crystal's structure or ground state is in some doubt; see the notes after the results.", "values": {"mean_charges_e": {"Ag": 0.23, "Ba": 1.46, "Ce": 1.83, "Se": -1.04}, "charges_of_unlike_sites_e": {"Se1": -1.13, "Se2": -0.95, "Se3": -1.09}, "mean_basin_volumes_Å3": {"Ag": 21.3, "Ba": 27.4, "Ce": 19.7, "Se": 32.7}}, "structure": {"cell": {"a": 14.311, "b": 4.369, "c": 10.175, "beta": 118.02}, "sites": [["Ag", "4i", 0.429, 0, 0.6945], ["Ba", "4i", 0.167, 0, 0.716], ["Ce", "2a", 0, 0, 0], ["Se", "2d", 0, 0.5, 0.5], ["Se", "4i", 0.1677, 0, 0.2972], ["Se", "4i", 0.3854, 0, 0.0551]], "relaxed_in": "r²SCAN+rVV10", "starting_structure": "a guess, made by putting other elements into another crystal's structure, and relaxing or resizing it with learned potentials"}, "ground_state": {"method": "r²SCAN+rVV10", "program": "our DFT code", "energy_above_hull_meV_per_atom": 0, "magnetic_order": "none"}, "notes_on_the_results": {"notes": ["The remaining notes are on the crystal's structure and ground state.", "Its Ce comes out tetravalent, with no moment, which is doubtful in a compound without N, O, F or Cl: in our tests Ce was trivalent in all 30 such compounds that had a gap and a measured structure, though most of their formulas ask for that. So the real crystal, if it exists, may have moments on Ce, and then a narrower gap or none, whatever the method's usual error."]}, "run_times": {"this_property": ["Our DFT code, r²SCAN+rVV10 single point with Bader charges (10 atoms, 144 k-points): 21 s on 16 vCPUs (AMD EPYC)."]}}